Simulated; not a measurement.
{"material": "I-42d ZnSnP₂(110) on P-4m2 CdZnTe₂(100) [zincblende (110)]", "family": "junctions of semiconductors and insulators", "design": {"substrate": "CdZnTe2", "film": "ZnSnP2", "fit": 1}, "method": "One abrupt interface between two stoichiometric slabs in vacuum, at 0 K, with the film strained to the substrate. Indices are on the axes of each space group's standard setting. Each crystal was relaxed beforehand in r²SCAN+rVV10 in VASP. The learned potential PET-MAD ranked its faces and endings, and with D3 chose the arrangement, and but for magnetic metals and some other magnets set the film's thinning and inner displacements and each slab's far face, which DFT holds as they are. r²SCAN+rVV10 in our DFT code (PAW, 480 eV, dipole correction) relaxed up to 6 Å on each side of the interface, and the same atoms of each slab alone, for up to three pairs of endings. The values are those of the pair with the highest work of separation less the cost of its two cuts, which is the potential's less what the bare slabs gain in DFT. Band edges are those of the unstrained bulk crystals in HSE06, plus any spin–orbit shift from r²SCAN in VASP, lined up by the atoms' potentials in each slab's middle, and followed to the interface along any field there.", "check_against_measurements": {"summary": "The valence offsets were compared with published measurements on 103 pairs, whatever face was measured, and the conduction offsets on 40, many of them derived from measured gaps. They were 0.91 and 0.93 eV off (root mean square). Half of the valence offsets were within 0.38 eV, but 19 missed by over 1 eV, and the worst by 3.9 eV. Sorted afterwards, those with a face that is said to be made neutral by a partly filled plane, or with a warning of a field, did no better than predicting no change, and those with a gap of over 6 eV were about 1.2 eV off. The work and the dipole are unchecked. About a fifth of the library was added after this comparison: most of its magnets, ordered alloys and semimetals, every crystal of over 24 atoms, and those with Pr, Nd or a noble gas.", "properties": {"valence offset": {"bar": "missed, with a mean error in a change of 0.92 eV, against a bar of 0.35 and 1.76 for predicting no change", "least_change_taken_as_resolved": "0.95 eV"}, "conduction offset": {"bar": "missed, with a mean error in a change of 0.70 eV, against a bar of 0.35 and 1.42 for predicting no change", "least_change_taken_as_resolved": "0.95 eV"}}}, "known_limit": "Our DFT code often warns that a k-mesh, which is shifted off Γ, lacks the crystal's symmetry. For 107 bulk crystals with that warning, the HSE06 gaps were within 0.1 eV of VASP's. Its effect on the slabs is untested.", "warnings": ["Under this face, CdZnTe₂'s ordered cell has planes with unlike shares of Cd and Zn, where a random alloy's are alike. So its bare levels and the values belong to this ordering and ending, and needn't be the alloy's.", "CdZnTe₂ is a small ordered cell, which stands for a crystal whose mixed atoms are usually disordered. Its gap and band edges may differ from a random one's by a few tenths of an eV.", "Nothing tests how far the two crystals would react in time, or whether this interface could be grown. Other faces, endings or oxygen contents can give very different values."], "caution": "Some of these results are doubtful; see the notes after them.", "substrate": {"formula": "CdZnTe2", "space_group": "P-4m2", "lattice_lengths_A": [4.431, 4.431, 6.381], "face": "(100)", "cells_in_the_ending": 1, "outer_planes_before_relaxing": "CdTe, ZnTe at 2.2 Å", "on_the_relaxed_bare_face": "each element's outermost atom lies at a depth of 0.0 Å for Te, 0.7 Å for Cd and 2.3 Å for Zn", "hse06_gap_eV": 1.53, "r2scan_rvv10_gap_without_spin_orbit_coupling_eV": 1.36, "spin_orbit_coupling_included": true, "bare_ionisation_energy_eV": 5.32, "bare_electron_affinity_eV": 3.79}, "film": {"formula": "ZnSnP2", "space_group": "I-42d", "lattice_lengths_A": [5.631, 5.631, 11.285], "face": "(110)", "cells_in_the_ending": 1, "outer_planes_before_relaxing": "ZnSnP₂, ZnSnP₂ at 2.1 Å", "on_the_relaxed_bare_face": "each element's outermost atom lies at a depth of 0.0 Å for P, 0.7 Å for Sn and 0.7 Å for Zn", "note": "The lattice lengths are the unstrained crystal's, and the bare levels the strained film's.", "hse06_gap_eV": 1.72, "r2scan_rvv10_gap_without_spin_orbit_coupling_eV": 1.29, "spin_orbit_coupling_included": true, "bare_ionisation_energy_eV": 5.55, "bare_electron_affinity_eV": 3.83}, "fit": "2 cells of ZnSnP₂(110) on 3 of CdZnTe₂(100), with [1-10] along [011], in 84.8 Å² and 156 atoms; the film is strained by −1.9% and −3.8% in the plane and +2.2% along its normal", "values": {"valence_offset_eV": 0.36, "conduction_offset_eV": 0.55, "work_of_separation_J_per_m2": 0.6, "shortest_distance_across_A": 2.47, "interface_dipole_eV": 0.59, "alignment": "staggered (type II), with the lower conduction edge in CdZnTe₂ and the higher valence edge in ZnSnP₂"}, "standard_errors": {"work_of_separation_J_per_m2": 0.03, "valence_offset_eV": 0.05, "conduction_offset_eV": 0.05, "shortest_distance_across_A": 0.09}, "definitions": {"valence_offset_eV": "The film's valence edge less the substrate's.", "conduction_offset_eV": "The film's conduction edge less the substrate's.", "work_of_separation_J_per_m2": "The energy to part the interface into two relaxed slabs, with the film still strained.", "shortest_distance_across_A": "The shortest distance between an atom of the substrate and one of the film.", "interface_dipole_eV": "How far joining raises the film's levels against the substrate's, from where a common vacuum level puts them.", "standard_errors": "Rough allowances for tied endings, a field in a slab, charge in r²SCAN's bands or a semimetal's gap on the k-mesh. They aren't statistical, and leave out the method's own error."}, "search": ["the learned potential PET-MAD, with D3's dispersion, relaxed 32 placings of 2 pairs of endings, and has a work of separation of 0.60 J/m² for this one", "CdZnTe₂ ends, before relaxing and in one cell of its face, in CdTe, ZnTe at 2.2 Å", "ZnSnP₂ ends, before relaxing and in one cell of its face, in ZnSnP₂, ZnSnP₂ at 2.1 Å", "CdZnTe₂'s indices are on its ordered cell's axes, and its (100) is the (110) face of its parent zincblende"], "other_endings": ["in the same DFT with CdZnTe₂ ending in ZnTe, CdTe at 2.2 Å, which ranks 0.07 J/m² behind: valence offset +0.46 eV, conduction offset +0.65 eV, dipole +0.59 eV and work of separation 0.54 J/m², with a bare ionisation energy of 5.42 eV for CdZnTe₂ and P–Zn nearest across (its joined cell's furthest atom, of Zn, moved 1.41 Å; less sure, for a rearranged joined cell)", "another pair of endings ties with the first, in this ranking or in the potential's alone, so its values could have come first"], "bonding": "shortest distance across 2.47 Å (P–Cd, the film's atom first); contacts within 1.17 times their covalent radii and 0.7 Å of both atoms' shortest: P–Cd 3.5 per nm² at 2.47–2.60 Å, P–Te 1.2 per nm² at 2.51 Å, Zn–Te 2.4 per nm² at 2.80 Å, Sn–Cd 1.2 per nm² at 2.84 Å, Sn–Te 1.2 per nm² at 3.10 Å", "structure": {"cell_A": [[4.431, 6.381, 0.0], [-8.861, 6.381, 0.0], [0.0, 0.0, 60.48]], "symbols": "Zn Te Cd Te Zn Te Cd Te Zn Te Cd Te Zn Te Cd Te Zn Te Cd Te Zn Te Cd Te Zn Te Cd Te Zn Te Cd Te Zn Te Cd Te Zn Te Cd Te Zn Te Cd Te Zn Te Cd Te Zn Te Cd Te Zn Te Cd Te Zn Te Cd Te P Zn Sn P P Zn Sn P P Zn Sn P P Zn Sn P P Zn Sn P P Zn Sn P P Zn Sn P P Zn Sn P P Zn Sn P P Zn Sn P P Zn Sn P P Zn Sn P P Zn Sn P P Zn Sn P P Zn Sn P P Zn Sn P P Zn Sn P P Zn Sn P P Zn Sn P P Zn Sn P P Zn Sn P P Zn Sn P P Zn Sn P P Zn Sn P", "substrate_atoms": 60, "positions_from_the_learned_potential_A": [[-2.22, 9.16, 8.53], [-4.43, 8.03, 7.74], [-4.43, 6.47, 10.08], [-2.22, 11.1, 10.25], [-2.22, 9.57, 12.4], [-4.43, 8.11, 12.4], [-4.43, 6.38, 14.62], [-2.22, 11.03, 14.62], [-2.22, 9.57, 16.84], [-4.43, 8.11, 16.84], [-4.43, 6.38, 19.05], [-2.22, 11.03, 19.05], [-2.22, 9.57, 21.27], [-4.43, 8.11, 21.27], [-4.49, 6.34, 23.44], [-2.24, 10.97, 23.59], [-2.23, 9.43, 25.81], [-4.48, 8.08, 25.63], [-4.41, 6.7, 28.07], [-1.5, 10.48, 28.3], [-6.65, 9.16, 8.53], [-0.0, 1.64, 7.74], [0.0, 0.09, 10.08], [2.21, 4.72, 10.25], [2.22, 3.19, 12.4], [0.0, 1.73, 12.4], [0.0, 0.0, 14.62], [2.22, 4.65, 14.62], [2.22, 3.19, 16.84], [0.0, 1.73, 16.84], [0.0, 0.0, 19.05], [2.22, 4.65, 19.05], [2.22, 3.19, 21.27], [0.0, 1.73, 21.27], [-8.81, 6.45, 23.58], [2.24, 4.76, 23.39], [-6.55, 9.69, 25.57], [0.0, 1.96, 25.71], [-0.85, 1.17, 28.29], [2.93, 4.81, 27.66], [-2.22, 2.78, 8.53], [-0.0, 8.03, 7.74], [0.0, 6.47, 10.08], [-2.22, 4.72, 10.25], [-2.22, 3.19, 12.4], [-0.0, 8.11, 12.4], [0.0, 6.38, 14.62], [-2.22, 4.65, 14.62], [-2.22, 3.19, 16.84], [-0.0, 8.11, 16.84], [0.0, 6.38, 19.05], [-2.22, 4.65, 19.05], [-2.22, 3.19, 21.27], [-0.0, 8.11, 21.27], [-0.02, 6.41, 23.49], [-2.24, 4.7, 23.36], [-2.35, 3.16, 25.45], [0.02, 7.95, 25.84], [0.29, 5.6, 27.64], [-2.4, 4.86, 27.45], [2.94, 4.87, 52.68], [-1.36, 10.34, 52.05], [3.16, 7.26, 52.09], [-1.37, 8.16, 52.74], [-0.43, 5.1, 50.5], [-0.58, 7.45, 50.59], [-2.73, 4.2, 50.46], [1.65, 8.1, 50.31], [-1.62, 8.12, 48.53], [2.81, 7.4, 48.38], [-1.63, 10.61, 48.38], [2.91, 5.07, 48.31], [1.78, 8.27, 46.46], [-2.74, 4.22, 46.37], [-0.53, 7.42, 46.37], [-0.53, 4.94, 46.28], [2.79, 4.94, 44.43], [-1.63, 10.6, 44.33], [2.79, 7.42, 44.33], [-1.54, 8.27, 44.25], [-0.43, 5.08, 42.39], [-0.52, 7.41, 42.3], [-2.75, 4.23, 42.3], [1.68, 8.13, 42.21], [-1.64, 8.13, 40.36], [2.8, 7.41, 40.27], [-1.64, 10.61, 40.27], [2.89, 5.08, 40.18], [1.78, 8.27, 38.32], [-2.74, 4.22, 38.23], [-0.53, 7.42, 38.24], [-0.53, 4.94, 38.14], [2.79, 4.94, 36.29], [-1.63, 10.6, 36.2], [2.79, 7.42, 36.2], [-1.54, 8.27, 36.11], [-0.46, 5.1, 34.31], [-0.55, 7.42, 34.17], [-2.77, 4.21, 34.13], [1.66, 8.11, 34.08], [-1.68, 8.15, 32.24], [2.81, 7.41, 32.14], [-1.66, 10.62, 32.16], [2.96, 5.06, 32.03], [-2.49, 1.84, 30.13], [-2.48, 4.13, 30.14], [-0.46, 7.62, 30.1], [-0.4, 5.09, 30.16], [-3.71, 4.87, 52.68], [0.86, 3.96, 52.05], [-3.49, 7.26, 52.09], [0.85, 1.78, 52.74], [-7.07, 5.1, 50.5], [-7.23, 7.45, 50.59], [-4.94, 10.58, 50.46], [-5.0, 8.1, 50.31], [0.59, 1.74, 48.53], [-3.83, 7.4, 48.38], [0.59, 4.23, 48.38], [-3.74, 5.07, 48.31], [-4.86, 8.27, 46.46], [-4.95, 10.6, 46.37], [-7.18, 7.42, 46.37], [-2.75, 11.32, 46.28], [-3.86, 4.94, 44.43], [0.59, 4.22, 44.33], [-3.85, 7.42, 44.33], [0.68, 1.89, 44.25], [-2.65, 11.46, 42.39], [-7.17, 7.41, 42.3], [-4.96, 10.61, 42.3], [-4.96, 8.13, 42.21], [0.57, 1.75, 40.36], [-3.84, 7.41, 40.27], [0.58, 4.23, 40.27], [-3.75, 5.08, 40.18], [-4.86, 8.27, 38.32], [-4.95, 10.6, 38.23], [-7.18, 7.42, 38.24], [-2.75, 11.32, 38.14], [-3.86, 4.94, 36.29], [0.59, 4.22, 36.2], [-3.85, 7.42, 36.2], [0.68, 1.89, 36.11], [-7.06, 5.11, 34.29], [-7.16, 7.43, 34.18], [-4.93, 10.6, 34.17], [-4.94, 8.12, 34.07], [0.58, 1.76, 32.28], [-3.89, 7.37, 32.09], [0.63, 4.25, 32.23], [-3.75, 5.04, 31.96], [-4.95, 8.0, 30.12], [-5.1, 10.3, 30.06], [-7.41, 7.57, 29.96], [-2.99, 11.34, 30.11]], "relaxed_positions_A": [[-2.22, 9.16, 8.53], [-4.43, 8.03, 7.74], [-4.43, 6.47, 10.08], [-2.22, 11.1, 10.25], [-2.22, 9.57, 12.4], [-4.43, 8.11, 12.4], [-4.43, 6.38, 14.62], [-2.22, 11.03, 14.62], [-2.22, 9.57, 16.84], [-4.43, 8.11, 16.84], [-4.43, 6.38, 19.05], [-2.22, 11.03, 19.05], [-2.22, 9.57, 21.27], [-4.43, 8.11, 21.27], [-4.47, 6.32, 23.41], [-2.27, 11.04, 23.5], [-2.2, 9.17, 25.33], [-4.54, 8.07, 25.59], [-3.65, 7.51, 28.21], [-1.61, 9.73, 28.53], [-6.65, 9.16, 8.53], [-0.0, 1.64, 7.74], [0.0, 0.09, 10.08], [2.21, 4.72, 10.25], [2.22, 3.19, 12.4], [0.0, 1.73, 12.4], [0.0, 0.0, 14.62], [2.22, 4.65, 14.62], [2.22, 3.19, 16.84], [0.0, 1.73, 16.84], [0.0, 0.0, 19.05], [2.22, 4.65, 19.05], [2.22, 3.19, 21.27], [0.0, 1.73, 21.27], [-8.87, 6.52, 23.62], [2.24, 4.77, 23.38], [-6.56, 9.75, 25.58], [-0.04, 2.02, 25.74], [-0.82, 1.1, 28.31], [2.86, 4.77, 27.75], [-2.22, 2.78, 8.53], [-0.0, 8.03, 7.74], [0.0, 6.47, 10.08], [-2.22, 4.72, 10.25], [-2.22, 3.19, 12.4], [0.0, 8.11, 12.4], [0.0, 6.38, 14.62], [-2.22, 4.65, 14.62], [-2.22, 3.19, 16.84], [0.0, 8.11, 16.84], [0.0, 6.38, 19.05], [-2.22, 4.65, 19.05], [-2.22, 3.19, 21.27], [0.0, 8.11, 21.27], [-0.01, 6.43, 23.51], [-2.23, 4.71, 23.36], [-2.41, 3.26, 25.51], [0.04, 7.91, 25.88], [0.15, 5.34, 27.7], [-2.64, 4.94, 27.54], [2.94, 4.86, 52.77], [-1.35, 10.33, 52.14], [3.17, 7.25, 52.19], [-1.36, 8.15, 52.84], [-0.42, 5.09, 50.59], [-0.57, 7.44, 50.69], [-2.72, 4.19, 50.55], [1.66, 8.09, 50.41], [-1.61, 8.12, 48.62], [2.82, 7.39, 48.47], [-1.62, 10.6, 48.48], [2.92, 5.06, 48.41], [1.79, 8.27, 46.56], [-2.73, 4.21, 46.47], [-0.52, 7.41, 46.47], [-0.52, 4.93, 46.37], [2.8, 4.93, 44.52], [-1.62, 10.59, 44.43], [2.8, 7.41, 44.43], [-1.53, 8.26, 44.34], [-0.42, 5.08, 42.49], [-0.51, 7.41, 42.4], [-2.74, 4.22, 42.4], [1.69, 8.12, 42.31], [-1.63, 8.12, 40.46], [2.81, 7.4, 40.36], [-1.63, 10.6, 40.36], [2.9, 5.07, 40.27], [1.79, 8.27, 38.42], [-2.73, 4.21, 38.33], [-0.52, 7.41, 38.33], [-0.52, 4.93, 38.24], [2.8, 4.93, 36.39], [-1.62, 10.59, 36.3], [2.8, 7.41, 36.29], [-1.53, 8.26, 36.21], [-0.42, 5.05, 34.36], [-0.51, 7.37, 34.3], [-2.75, 4.21, 34.24], [1.69, 8.1, 34.16], [-1.69, 8.13, 32.41], [2.83, 7.46, 32.2], [-1.67, 10.6, 32.32], [2.94, 5.11, 32.12], [-2.41, 1.91, 30.15], [-2.57, 4.2, 30.24], [-0.32, 7.63, 30.41], [-0.46, 5.13, 30.22], [-3.7, 4.86, 52.77], [0.87, 3.95, 52.14], [-3.48, 7.25, 52.19], [0.86, 1.77, 52.84], [-7.06, 5.09, 50.59], [-7.22, 7.44, 50.69], [-4.94, 10.57, 50.55], [-4.99, 8.09, 50.41], [0.6, 1.74, 48.62], [-3.82, 7.39, 48.47], [0.6, 4.22, 48.48], [-3.73, 5.06, 48.41], [-4.85, 8.27, 46.56], [-4.94, 10.6, 46.47], [-7.17, 7.41, 46.47], [-2.74, 11.31, 46.37], [-3.85, 4.93, 44.52], [0.6, 4.21, 44.43], [-3.84, 7.41, 44.43], [0.69, 1.88, 44.34], [-2.64, 11.46, 42.49], [-7.16, 7.41, 42.4], [-4.95, 10.6, 42.4], [-4.95, 8.12, 42.31], [0.58, 1.74, 40.46], [-3.84, 7.4, 40.36], [0.59, 4.22, 40.36], [-3.74, 5.07, 40.27], [-4.85, 8.27, 38.42], [-4.94, 10.6, 38.33], [-7.17, 7.41, 38.33], [-2.74, 11.31, 38.24], [-3.85, 4.93, 36.39], [0.6, 4.21, 36.3], [-3.84, 7.41, 36.29], [0.69, 1.88, 36.21], [-7.08, 5.14, 34.4], [-7.18, 7.46, 34.24], [-4.94, 10.61, 34.26], [-4.96, 8.13, 34.17], [0.64, 1.69, 32.24], [-3.92, 7.37, 32.2], [0.65, 4.2, 32.26], [-3.77, 5.05, 32.08], [-4.98, 8.01, 30.23], [-5.11, 10.29, 30.26], [-7.35, 7.36, 29.91], [-2.91, 11.11, 30.18]], "largest_force_eV_per_A": 0.033}, "notes_on_the_results": {"warnings": ["The joined cell has rearranged, moving an atom of Te in CdZnTe₂ by 1.6 Å, and another search could end elsewhere."]}, "run_times": ["structure search with the learned potential PET-MAD and D3 (156 atoms): 340 s on 16 vCPUs (AMD EPYC).", "r²SCAN+rVV10 potentials and edges of a bulk crystal in our DFT code, 2 runs (4 to 8 atoms): 5 to 7 s each on 16 vCPUs (AMD EPYC).", "HSE06 band edges of a bulk crystal in our DFT code, 2 runs (4 to 8 atoms): 8 to 9 s each on 16 vCPUs (AMD EPYC).", "r²SCAN+rVV10 relaxation of a slab in our DFT code, 5 runs (60 to 156 atoms): 27 to 629 s each on 16 vCPUs (AMD EPYC, Intel Xeon).", "r²SCAN+rVV10 single point of a slab in our DFT code, 5 runs (60 to 156 atoms): 49 to 507 s each on 16 vCPUs (AMD EPYC, Intel Xeon)."]}